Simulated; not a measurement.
{"title": "Diffusion of Cu through TiN, as an interstitial", "series": ["Cu in conducting nitrides, between the sites", "Guests in TiN, between the sites"], "method": "Plane-wave PAW DFT in our DFT code, in a neutral periodic cell of the ideal crystal, of fixed size, at 0 K, with no zero-point energy or spin–orbit coupling. The learned potential PET-OMat-S 1.0 proposed starting structures, and gives none of the values. r²SCAN relaxed them with quicker settings: a 2×2×2 k-mesh, a smearing of 0.2 eV, coarser grids, larger cores for a host's late metals, and plane waves that fade out around 390 eV. r²SCAN's energies are single points at those structures, on a 6×6×6 mesh (interpolated from a coarser one) with that cutoff at 510 eV and a search for lower electronic and magnetic states, and are extrapolated from a smearing of 0.1 eV to none. PBEsol, RPBE and optB86b-vdW gave single points on the coarse mesh, with spin only where r²SCAN has moments and with those structures stretched to each one's own lattice, and take r²SCAN's correction for the mesh. HSE06 did likewise at r²SCAN's lattice, for r²SCAN's lowest form and highest saddle alone, though a hybrid on so coarse a mesh is unreliable in a conductor.", "search": "The potential found 4 forms and tried 12 paths between them. r²SCAN then made 9 relaxations, screened the saddles that could matter by single points, and made 1 climbing-image elastic band, from bent starts. No saddle's vibrations were calculated. The search lets the guest push out a host atom that stays near, but adds no other defect to the ideal crystal. This is diffusion through the perfect lattice, while in a real film grain boundaries are often much faster.", "definitions": "The migration barrier is the highest saddle of the lowest path found on which the guest can travel without end, over the defect's lowest form. The highest saddle over the guest's own element is the solution energy plus the barrier. The guest comes from face-centred cubic Cu. A relaxation volume is by how much the defect would swell a free crystal, and directions are on the conventional cell's three axes.", "known_errors": "Interstitials' barriers in compounds haven't been checked against measurements. In tests, a final mesh 1.6 times as dense moved 9 barriers by 0.01 eV on average (0.4% of their size, and 0.03 eV at most), and 21 vacancies' formation energies by 0.03 eV on average (1.4% of their size, and 0.13 eV at most). Cells of twice the size moved 14 barriers by 0.09 eV on average (3.0% of their size, and 0.39 eV at most), and 12 vacancies' formation energies by 0.07 eV on average (2.3% of their size, and 0.29 eV at most). VASP in our DFT code's place moved 7 barriers by 0.01 eV on average (0.3% of their size, and 0.02 eV at most), and 4 vacancies' formation energies by 0.01 eV on average (0.3% of their size, and 0.02 eV at most). The search can miss a lower path or form. Of 53 routes that a test searched again, twice as hard and with other potentials, 4 ended with a saddle or a resting form over 0.1 eV lower, and 2 with one that much higher, by up to 23% of the barrier. ", "host": {"name": "TiN", "structure": "rock salt", "space_group": "Fm-3m (225)", "r²SCAN lattice constants, Å": [4.232, 4.232, 4.232], "r²SCAN bulk modulus, GPa": 296, "supercell": "128 sites, at least 11.97 Å from their images", "formation energy, eV per atom": {"r²SCAN": -1.95, "PBEsol": -1.93, "RPBE": -1.52, "optB86b-vdW": -1.94}, "r²SCAN mean Bader charges, e": {"Ti": 1.83, "N": -1.83}, "r²SCAN chemical potentials, in eV from the pure elements'": {"Ti-rich (where N vacancies cost nothing)": {"Ti": -0.89, "N": -3.01}, "N-rich (where Ti vacancies cost nothing)": {"Ti": -3.11, "N": -0.8}}}, "values": {"migration barrier, eV": {"r²SCAN": 1.2, "PBEsol": 1.27, "RPBE": 1.08, "optB86b-vdW": 1.18, "HSE06": 1.11}, "solution energy, eV": {"r²SCAN": 7.73, "PBEsol": 7.67, "RPBE": 7.45, "optB86b-vdW": 7.64}, "highest saddle over the guest's own element, eV": {"r²SCAN": 8.93, "PBEsol": 8.94, "RPBE": 8.53, "optB86b-vdW": 8.81}, "directions": "That barrier is for travel in all three dimensions.", "agreement": "r²SCAN, PBEsol, RPBE and optB86b-vdW put the migration barrier from 1.08 to 1.27 eV, a spread of 16% of r²SCAN's value."}, "rates": {"about": "Each is log₁₀ of a rate in s⁻¹, as ν exp(−E/kT) with that functional's energy. ν is 4.4 THz, the frequency in a sine-shaped well of the limiting hop's r²SCAN height, length and mass. That leaves out the entropy and the number of equivalent hops, which can add two or more decades, and an error of 0.1 eV is 0.75 decades at 400 °C.", "one interstitial's passages over the highest saddle": {"100 °C": {"r²SCAN": -3.5, "PBEsol": -4.5, "RPBE": -2.0, "optB86b-vdW": -3.2}, "400 °C": {"r²SCAN": 3.7, "PBEsol": 3.1, "RPBE": 4.5, "optB86b-vdW": 3.9}, "800 °C": {"r²SCAN": 7.0, "PBEsol": 6.7, "RPBE": 7.6, "optB86b-vdW": 7.1}}}, "the lowest form, in r²SCAN": {"form": "The guest lies off the sites, 1.83 Å from the nearest.", "guest's nearest atoms' distances, Å": {"N": [1.92, 1.92, 1.92, 1.92], "Ti": [2.19, 2.19, 2.19, 2.19]}, "guest's Bader charge, e": 0.48, "guest's Bader volume, Å³": 7.7, "guest's moment, μB": 0.0, "relaxation volume, Å³": 16.9, "atoms around the guest (x y z from it, Å)": "N 1.11 -1.11 1.10; N -1.11 1.11 1.11; N 1.11 1.11 -1.11; N -1.11 -1.11 -1.11; Ti -1.27 1.26 -1.27; Ti 1.27 1.27 1.27; Ti -1.27 -1.27 1.26; Ti 1.26 -1.27 -1.27"}, "the highest saddle, in r²SCAN": {"on a hop in which": "the guest moves 2.12 Å", "guest's nearest atoms' distances, Å": {"N": [1.77, 1.77], "Ti": [2.08, 2.09]}, "guest's Bader charge, e": 0.36, "guest's Bader volume, Å³": 8.7, "guest's moment, μB": 0.0, "relaxation volume, Å³": 18.6, "atoms around the guest (x y z from it, Å)": "N -0.01 -1.25 -1.25; N 0.01 1.25 1.25; Ti 0.00 -1.47 1.47; Ti 0.00 1.47 -1.47; N -2.07 -1.10 1.10; N 2.07 -1.10 1.10; N -2.07 1.10 -1.10; N 2.07 1.10 -1.10; Ti -2.13 -1.08 -1.09; Ti 2.13 1.09 1.08; Ti 2.14 -1.08 -1.08; Ti -2.14 1.08 1.08; Ti 0.00 -3.26 -1.12; Ti 0.00 1.12 3.26; Ti 0.00 -1.11 -3.26; Ti 0.00 3.26 1.11; N 0.00 -3.33 1.06; N 0.00 -1.06 3.33; N 0.00 1.06 -3.34; N 0.00 3.34 -1.06"}, "path": {"about": "Energies here are r²SCAN's with the quicker settings, over form A, which is the lowest with the final ones. These hops can be repeated without end, and each round advances the guest by 2.12 Å along [0 0 1] on average.", "forms": {"A": {"energy, eV": 0.0, "form": "The guest lies off the sites, 1.83 Å from the nearest."}}, "hops": [{"from": "A", "to": "A", "in which": "the guest moves 2.12 Å", "top, eV": 1.17}]}, "run_times": ["r²SCAN relaxation of the perfect supercell, in our DFT code (128 atoms): 56 s on 16 vCPUs (AMD EPYC).", "r²SCAN single points at the full cutoff, on the fine mesh with a search for lower electronic states, and on the coarse mesh, in our DFT code, 3 runs (128 to 129 atoms): 344 to 608 s each on 32 vCPUs (AMD EPYC).", "single points in PBEsol, RPBE, optB86b-vdW, in our DFT code, 2 runs (128 to 129 atoms): 128 to 237 s each on 8 vCPUs (AMD EPYC).", "relaxations of a reference crystal or molecule in each functional, in our DFT code, 8 runs (1 to 2 atoms): 6 to 13 s each on 8 vCPUs (AMD EPYC).", "a search for forms and paths with the learned potential PET-OMat-S 1.0, which only proposes structures (129 atoms): 273 s on 8 vCPUs (AMD EPYC).", "a stretch of the search for the lowest path, which is many r²SCAN relaxations and elastic bands, in our DFT code (129 atoms): 595 s on 16 vCPUs (AMD EPYC).", "single points in HSE06, in our DFT code (129 atoms): 57 s on one H200."]}